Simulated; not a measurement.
{"formula": "Gd6IrO12", "space_group": "R-3", "property": "Bader charges", "method": {"name": "r²SCAN, with Bader's analysis of the density", "program": "our DFT code", "known_error": "In our tests on over 100 crystals, our DFT code's and VASP's mean charges of an element differed by 0.01 e in the median, and by about 0.3 e at most, in perchlorates, where our DFT code's match a calculation with all the electrons."}, "notes": ["Sites are numbered by element in the order of the structure's list, and are given only where an element's atoms differ by 0.05 e or more.", "A Bader charge is not an oxidation state: in a salt it's usually smaller, and in an alloy it also counts how the atoms share the space.", "Our own script averages the atoms' charges, and gives any maximum of the density on a bond between two like atoms of a non-metal or metalloid to those atoms.", "The values leave out spin–orbit coupling.", "The remaining notes are on the crystal's structure and ground state.", "With spin–orbit coupling a gap in r²SCAN is usually too narrow, so it needn't be nearer the real one than the gap without.", "The magnetic orders were compared without spin–orbit coupling, which is strong on Ir, and can change which is lowest.", "r²SCAN can choose the wrong magnetic order, or give one to a crystal that really has none."], "caution": "The crystal's structure or ground state is in some doubt; see the notes after the results.", "structure": {"cell": {"a": 9.893, "c": 9.472}, "sites": [["Gd", "18f", 0.0446, 0.2557, 0.645], ["Ir", "3a", 0, 0, 0], ["O", "18f", 0.0345, 0.2248, 0.402], ["O", "18f", 0.0417, 0.1838, 0.8906]], "relaxed_in": "r²SCAN", "starting_structure": "a guess, made by putting other elements into another crystal's structure, and relaxing or resizing it with learned potentials"}, "values": {"mean_charges_e": {"Gd": 2.15, "Ir": 2.29, "O": -1.27}, "charges_of_unlike_sites_e": {"O1": -1.38, "O2": -1.16}, "mean_basin_volumes_Å3": {"Gd": 14.6, "Ir": 11.0, "O": 14.1}}, "ground_state": {"method": "r²SCAN", "program": "our DFT code", "energy_above_hull_meV_per_atom": 0, "magnetic_order": "antiferromagnetic"}, "notes_on_the_results": {"notes": ["The remaining notes are on the crystal's structure and ground state.", "The ground state's band edges weren't searched for again with spin–orbit coupling, so its gap with that may be too wide.", "Without a U, the gap in r²SCAN of a compound with moments on an open d shell can be several times too narrow."]}, "run_times": {"this_property": ["Our DFT code, r²SCAN single point with Bader charges (38 atoms, 80 k-points, spin-polarised): 50 s on 16 vCPUs (AMD EPYC)."]}}